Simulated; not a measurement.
{"film": "amorphous In–Ga–Zn oxide (In:Ga:Zn = 1:2:1)", "defect": "one Cl in place of an O", "series": "Cl atoms in place of O in amorphous In–Ga–Zn oxide (In:Ga:Zn = 1:2:1), from site to site", "method": "Plane-wave PAW DFT in our DFT code, at the one k-point (¼, ¼, ¼) and at the film's own fixed lattice. r²SCAN found the structures, with the middle of a smooth cutoff at 330 eV in the searches and then at 540 eV. HSE06, DD-PBE0 and HISS are single points at those structures, at 510 eV. DD-PBE0 has 1/ε∞ = 0.287 of exact exchange, by the film's calculated ε∞, and HISS is a double range-separated hybrid. An even number of electrons was relaxed without spin, and then tested for a lower magnetic state in r²SCAN, but not in the hybrids. \"HSE06, relaxed\" is no single point, but has each structure converged again in HSE06. At each charge DFT relaxed starting structures about the site. Where a first round of those gave a form of the wanted sort, with an even number of electrons, a learned potential proposed more. The lowest form of that sort was taken, which needn't be the lowest in the cell. Where hops were searched, it then settled, step by step, into any lower minimum that it reaches with its charge kept, either over less than 0.2 eV or, if that minimum is no hop away, by a way no higher than its lowest hop. The film wasn't annealed about it. At +1 it's the ion Cl⁻ at the chosen O's site, or within 2.5 Å of it. At −1, r²SCAN searched for a form that traps two further electrons on metals, of which one lies within 4.2 Å of that site or of the ion. Where there is none, or the level (+1/−1) lies over the conduction edge, it's a shallow donor as far as this search shows, and any such trap is at most metastable. Its starts had the ion at or beside its site, so that form and level are for an ion that has had no time to diffuse away. Parting into a neutral vacancy and a distant ion is often lower, and is estimated apart, where both were calculated. That adds the vacancy's formation energy to that of the added ion that is its cell's lowest in r²SCAN, with no interaction or barrier. Charge 0 wasn't searched, since all three traps of one electron that we tested gave it to the band in a larger cell. A hop moves the defect by over 1.5 Å, or changes which anions are bonded to each other. It keeps its charge all the way, and in r²SCAN has a barrier back of at least 0.15 eV. Ways on which the charge leaves for a band weren't aimed at, and don't count. A move of under 2.5 Å counts only if the ion both loses a metal and gains one. Changing places with an O was hardly searched. A hop may only cross the void that it's in, and leaving that can take several times as much, so the lowest doesn't show how mobile it is. Its hops were aimed at places between the film's atoms. Most leave its own site vacant, though an O may move in. Those by way of a second vacancy, which may be far lower, weren't searched. A hop's barrier is r²SCAN's highest saddle over the start, with no zero-point energy or correction for images. Where it has several, those within 0.1 eV of that one were tested too, and some lower ones, as where its prefactor is large. Its rate adds the waiting time over any of them that lengthens the wait by a quarter or more in some method. An untested one may still be the slowest. A rate is along that one way, and counts no time in any minimum but the start. A hop's end may fall further. A single hop may be undone, so these aren't the activation energies of diffusion. Climbing-image nudged elastic bands (NEBs) ran towards the likeliest neighbouring minima. A saddle was sought at each hump, and any that converged was relaxed down both sides, until saddles, or NEBs with no hump, joined the two ends, or a few rounds had run. The lowest hops found are given, with each sort of end in turn. Rates are from harmonic transition-state theory with quantum modes and no thermal expansion, times Skodje and Truhlar's tunnelling factor for a parabolic barrier. A prefactor is one saddle's rate divided by exp(−barrier/kT), so it includes the zero-point energy, which the barrier leaves out. Every method's rate has r²SCAN's prefactor, in which any other mode within 15 cm⁻¹ of zero counts as 15. The modes are the whole cell's, at the lower cutoff. Structures and charges are r²SCAN's. A way that was still unjoined after a few rounds of NEBs was dropped, unless those put it under every joined hop, in which case more were run. In, Ga and Zn count as bonded to O, F or N within 2.65, 2.35 and 2.5 Å, and to Cl within 0.35 more. Two anions are bonded within 2.1 Å, or 2.3 with Cl. A metal's count of O leaves out an added O₂. Its bond to O is broken or made if it passes that length by 0.15 Å on both sides.", "film's_making": "The film is modelled by 8 cubic, periodic and stoichiometric cells of 171 atoms, with no surface and no hydrogen of their own. A learned potential cooled each from a melt, at 10 K/ps from 1,900 to 700 K, at no pressure. r²SCAN relaxed the cells to zero pressure, though a cube keeps a shear stress of about 1 GPa, and aged them: it put a vacancy (neutral, and +2) or a proton at each O, or a hydride beside each metal atom, relaxed, undid that and relaxed again, and kept any form that was over 0.04 eV lower with no O–O or metal–metal bond. A wider search can still find lower ones. A sputtered or ALD film isn't made so, and its structure may differ.", "known_errors": "At 14 sites of seven such defects in two compositions, r²SCAN's search was repeated with about twice the starts and paths. Two, of F and Cl in an O's place, found lower starts and hadn't ended. Of the others' 14 lowest barriers, eight stayed within 0.05 eV, and six fell, by 3 to 23%, so a lower hop is often missed. Converged again in cells four times as large, in r²SCAN at the lower cutoff, 13 barriers moved by 0.06 eV (root mean square; 4% of their mean), and one of them by about 20%. Another, which moves 26 atoms, didn't converge there. At the same structures, 94 r²SCAN barriers, none of them O₂'s, differed in VASP by 0.05 eV (root mean square; 4% of their mean), and the oxide ion's by 9%. Against the RPA at the same structures, 131 barriers of F, Cl, N₂ and the oxide ion differed by 8% in r²SCAN, 4% in HSE06, 5% in DD-PBE0 and 14% in HISS (root mean squares, over their mean of 1.3 eV). These defects' prefactors weren't tested, and nor was the harmonic approximation.", "lab_check": "We know of no measured barrier or rate that is surely this defect's, so these values are unchecked.", "cell": {"atoms": "In18 Ga36 Zn18 O99", "side_Å": 13.02, "film's_density_g/cm³": 5.66}, "site": "cell 6, site 161 (InGaZn), an O that was chosen at random, apart from its cell's others", "charges": [{"charge": "+1", "start": {"it_is": "a chloride ion", "its_anions": [{"atom": "Cl", "its_metals_(and_how_many_O_each_has)": "Ga at 2.27 Å (4 O), Zn at 2.32 Å (3 O)", "Bader_charge_e": -0.64}]}, "search": "18 relaxations at neighbouring places, 10 NEBs and 4 saddles, some of which may be the same", "hops": [{"hop": "Cl moves to another place", "its_move_Å": 4.48, "its_metals": {"kept": "none", "lost": "GaZn", "gained": "InZn"}, "from_its_site_at_the_start_and_the_end_Å": [0.6, 4.9], "an_O_ends_within_1_Å_of_where_it_was": false, "saddles_on_the_way": 2, "film's_change": {"furthest_move": "Cl by 4.48 Å", "move_over_0.5_Å": "1 Cl, 3 O, 1 Ga and 1 Zn", "bonds_broken": "1 Zn–O", "bonds_made": "1 In–O, 1 Ga–O and 1 Zn–O"}, "saddle": {"its_unstable_mode_moves_most": "Cl", "its_anions": [{"atom": "Cl", "its_metals_(and_how_many_O_each_has)": "Zn at 2.66 Å (4 O), Zn at 2.70 Å (4 O)", "Bader_charge_e": -0.72}], "atoms_within_3.5_Å_of_the_moving_Cl_xyz": "Cl 0.00 0.00 0.00; Zn -0.96 -2.30 0.93; Zn 2.57 -0.02 -0.85; O 1.78 1.71 -1.35; Ga 0.41 1.29 -2.54; O -2.20 -1.87 -0.55; O -1.39 0.82 -2.47; O 0.90 -2.75 0.82; O 0.35 0.96 2.83; Ga -2.33 -0.66 -1.92; O 2.82 -0.05 1.37; O -1.62 -1.23 2.52; Zn -0.87 2.25 2.29; Ga 2.19 -1.84 1.76", "imaginary_wavenumber_cm⁻¹": 83}, "end": {"it_is": "a chloride ion", "its_anions": [{"atom": "Cl", "its_metals_(and_how_many_O_each_has)": "Zn at 2.47 Å (4 O), In at 2.77 Å (5 O)", "Bader_charge_e": -0.68}]}, "end_over_the_start_eV": {"r²SCAN": 1.99, "HSE06": 2.03, "DD-PBE0": 2.03, "HISS": 2.12, "HSE06, relaxed": 2.03}, "barrier_eV": {"r²SCAN": 2.54, "HSE06": 2.6, "DD-PBE0": 2.61, "HISS": 2.75, "HSE06, relaxed": 2.6}, "barrier's_range_across_methods": {"eV": 0.21, "percent_of_their_mean": 8}, "zero-point_change_eV": -0.01, "rates": {"100 °C": {"prefactor_THz": 6.2, "log10_of_the_rate_per_second": {"r²SCAN": -21.5, "HSE06": -22.3, "DD-PBE0": -22.5, "HISS": -24.3, "HSE06, relaxed": -22.3}, "range_in_decades": 2.8}, "250 °C": {"prefactor_THz": 6.3, "log10_of_the_rate_per_second": {"r²SCAN": -11.7, "HSE06": -12.2, "DD-PBE0": -12.4, "HISS": -13.7, "HSE06, relaxed": -12.3}, "range_in_decades": 2.0}, "400 °C": {"prefactor_THz": 6.4, "log10_of_the_rate_per_second": {"r²SCAN": -6.2, "HSE06": -6.6, "DD-PBE0": -6.8, "HISS": -7.8, "HSE06, relaxed": -6.7}, "range_in_decades": 1.6}}}], "barriers_of_the_other_hops_that_were_found,_in_r²SCAN_at_the_lower_cutoff_eV": [2.97]}], "note_on_the_runs": "A run of rough relaxations has up to four, with the time of all and the steps of the longest.", "run_times": ["rough r²SCAN relaxations of a search, in our DFT code, 5 runs (171 atoms): 299 to 1,223 s each on 4 vCPUs (AMD EPYC, Intel Xeon).", "rough r²SCAN bands, with their saddles and descents, in our DFT code, 10 runs (171 atoms): 222 to 3,596 s each on 4 vCPUs (AMD EPYC, Intel Xeon).", "r²SCAN saddle search and single point, in our DFT code (171 atoms): 208 s on 8 vCPUs (AMD EPYC).", "single points in HSE06, DD-PBE0, HISS, with the search for lower states, in our DFT code, 2 runs (171 atoms): 718 to 841 s each on 16 vCPUs (AMD EPYC).", "HSE06 saddle search and single point, in our DFT code (171 atoms): 631 s on 16 vCPUs (AMD EPYC).", "r²SCAN relaxation and single point, in our DFT code (171 atoms): 576 s on 8 vCPUs (Intel Xeon).", "HSE06 relaxation and single point, in our DFT code (171 atoms): 810 s on 16 vCPUs (Intel Xeon).", "the whole cell's rough r²SCAN force constants, by finite differences, in our DFT code (171 atoms): 10,956 s on 4 vCPUs (AMD EPYC).", "the whole cell's rough r²SCAN force constants, by finite differences, in our DFT code (171 atoms): 187 s on one H100."]}